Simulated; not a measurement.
{"formula": "La(SeO3)2", "space_group": "P2_1/c", "property": "effective masses", "method": {"name": "r²SCAN without spin–orbit coupling or phonons, as the bare bands' conductivity masses, averaged over each edge's carriers at 300 K", "program": "The DFT code and BoltzTraP2 26.3.1"}, "notes": ["A carrier's mass is the harmonic mean over directions.", "The distance to the next band is the least at one k-point, among the states within 0.1 eV of the edge.", "The moments are held in their order, which a real crystal may have lost at 300 K. Another order, even of nearly the same energy, can halve or double a heavy mass.", "Values are capped at 50 mₑ. A heavier mass is only rough, and the interpolation's noise can make it far too light.", "The remaining notes are on the crystal's structure and ground state.", "r²SCAN can choose the wrong magnetic order, or give one to a crystal that really has none."], "caution": "Some of these results are doubtful; see the notes after them.", "structure": {"cell": {"a": 7.302, "b": 11.333, "c": 9.109, "beta": 128.75}, "sites": [["La", "4e", 0.2468, 0.0931, 0.4922], ["Se", "4e", 0.183, 0.7053, 0.9218], ["Se", "4e", 0.2698, 0.0895, 0.0812], ["O", "4e", 0.0068, 0.6003, 0.9142], ["O", "4e", 0.0283, 0.7634, 0.1905], ["O", "4e", 0.1227, 0.0895, 0.1659], ["O", "4e", 0.3881, 0.6065, 0.9642], ["O", "4e", 0.4277, 0.2134, 0.1546], ["O", "4e", 0.4629, 0.5209, 0.6773]], "relaxed_in": "r²SCAN", "starting_structure": "a guess, made by putting other elements into another crystal's structure, and relaxing or resizing it with learned potentials"}, "values": {"electron_mass_mₑ": 15, "electron_masses_by_direction_mₑ": {"along b": 8.5, "along c": 15, "normal to the bc plane": "over 50"}, "electron_density_of_states_mass_mₑ": 11, "effective_density_of_conduction_states_at_300_K_per_cm3": 8.8e+20, "distance_to_the_next_conduction_band_of_its_spin_eV": 0.0, "hole_mass_mₑ": 6.2, "hole_masses_by_direction_mₑ": {"at 13° from the normal to the ab plane": 4.1, "along b": 6.5, "at 13° from a": 12}, "hole_density_of_states_mass_mₑ": 7.2, "effective_density_of_valence_states_at_300_K_per_cm3": 4.8e+20, "distance_to_the_next_valence_band_of_its_spin_eV": 0.0}, "ground_state": {"method": "r²SCAN", "program": "dft", "energy_above_hull_meV_per_atom": 95, "magnetic_order": "antiferromagnetic"}, "notes_on_the_results": {"notes": ["Electrons: 8.52 mₑ along b, 14.7 along c and 66 normal to the bc plane, with a harmonic mean of 15.0. Their density-of-states mass, with all bands and valleys, is 10.7 mₑ. At the edge's own wavevector, the next band of its spin lies 0.02 eV higher. Among the states within 0.1 eV of the edge, that vertical distance falls to zero.", "Two bands of one spin meet at the valence top, to within 5 meV.", "The gap of these bands, 0.69 eV, is well under HSE06's, 1.53, so their edges may be other states than the real ones, or have other shapes.", "The magnetic cell is twice as large as the crystal's primitive cell. That folds the bands, so the next band can be the same one, brought from another wavevector.", "The remaining notes are on the crystal's structure and ground state.", "Learned potentials relaxed some other structures of this formula and put them higher, and DFT didn't calculate them, so one may still be lower.", "Where a spin is spread over several atoms, as here, the gap in r²SCAN was typically about half of HSE06's in our tests."], "on_the_method": {"known_error": "We have no test on magnets or on bands as narrow as its electrons' and holes', whose masses depend strongly on the functional, and whose real carriers often hop as small polarons."}}, "run_times": {"this_property": ["r²SCAN single point with band energies, 8 runs (72 atoms, 36 k-points, spin-polarised): from 74 s (bands at 1 k-point) to 14 min (bands at 160 k-points) on 16 vCPUs (Intel Xeon), summing to 72 min.", "BoltzTraP2, band interpolation and Boltzmann transport (72 atoms, 24 bands, 323 irreducible k-points): 4 s on 4 vCPUs (Intel Xeon).", "Together these used 19 vCPU-hours."]}}